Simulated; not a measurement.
{"series": "Ideal strengths of A-type La2O3", "what_changes": "the load", "about": "These values are gathered from the members' own records, and the series may have further members that aren't given here. A pair of members is compared in the methods that have both. The methods disagree on it if two put it in opposite orders, each by more than any stated margin, and it's otherwise too close to tell if one is within that margin. Signs are counted likewise. A percentage is null where the mean size is within the margin. Agreement between methods doesn't show that they're right.", "quantities": [{"quantity": "the peak stress, in GPa", "methods_and_checks": [{"for": ["tension along [0 0 0 1]", "tension along [1 0 -1 0]", "tension along [2 -1 -1 0]"], "about": "The ideal strength is the first peak of the true stress against the engineering strain, along a path that keeps the cell's periodicity and the symmetry that the load leaves. It is an upper bound for a crystal with no defects, and real ones usually fail far below it. Each functional followed its own path in VASP 6.6.1 (a patched build), but any value of HSE06's is an estimate from a single point. On the cases calculated so far, the main method missed its check against published measurements, most of them taken from abstracts or at second hand: the limit in tension should be at least the strength of the best whiskers, nanowires and sheets, and was 2.4 times that at the median of 31 axes. But it was over 10% below in 5, mostly fcc metals along [1 1 0], whose measurements are themselves doubtful. Over all, the order was right in 84% of the pairs whose measurements differ by over 30%."}, {"for": ["shear on (0 0 0 1) along [-1 2 -1 0]", "shear on (1 0 -1 1) along [-1 2 -1 0]", "shear on (1 1 -2 0) along [0 0 0 1]"], "about": "The ideal strength is the first peak of the true stress against the engineering strain, along a path that keeps the cell's periodicity and the symmetry that the load leaves. It is an upper bound for a crystal with no defects, and real ones usually fail far below it. Each functional followed its own path in VASP 6.6.1 (a patched build), but any value of HSE06's is an estimate from a single point. On the cases calculated so far, the main method missed its check against published measurements, most of them taken from abstracts or at second hand: a crystal's lowest limit in shear differed from the stress at an indenter's first pop-in by 38% (1.9 GPa) at the median of 22 crystals, and was the higher in 12, and the order was right in 83% of the pairs whose measurements differ by over 30%."}], "members": [{"member": "tension along [0 0 0 1]", "r2SCAN": 11.3, "PBEsol": 11.6, "RPBE": 7.17, "HSE06": 10.5}, {"member": "tension along [1 0 -1 0]", "r2SCAN": 11.9, "PBEsol": 12.1, "RPBE": 9.0, "HSE06": 12.5}, {"member": "tension along [2 -1 -1 0]", "note": "In r²SCAN the path becomes unstable at about 6.0% strain and 4.96 GPa, which is 31% of its highest stress, by a soft phonon at q = (0.5, 0, 0.5). Beyond that the crystal would leave this path. It may fail there, or turn into a less symmetric form that carries more, which wasn't followed.", "r2SCAN": 15.9, "PBEsol": 16.1, "RPBE": 11.5, "HSE06": 17.0}, {"member": "shear on (0 0 0 1) along [-1 2 -1 0]", "note": "The peak is far out, so a distortion that the path forbids may well set in much earlier. In r²SCAN the structure changes abruptly, or the stress dips, just past 21.0% strain and 5.04 GPa, so its highest stress may be another form's. The functionals peak at very different strains, so they may not fail in the same way.", "r2SCAN": 5.61, "PBEsol": 5.0, "RPBE": 4.15, "HSE06": 5.7}, {"member": "shear on (1 0 -1 1) along [-1 2 -1 0]", "r2SCAN": 4.66, "PBEsol": 4.6, "RPBE": 3.87, "HSE06": 4.44}, {"member": "shear on (1 1 -2 0) along [0 0 0 1]", "r2SCAN": 6.25, "PBEsol": 5.99, "RPBE": 5.91, "HSE06": 6.5}], "agreement": {"margin": 0.2, "all methods": {"on_each_member's_sign": {"agree": 6, "disagree": 0}, "on_each_pair's_order": {"agree": 15, "disagree": 0}}, "PBEsol against r2SCAN": {"on_each_member's_sign": {"agree": 6, "disagree": 0}, "on_each_pair's_order": {"agree": 15, "disagree": 0}, "mean_difference": -0.0383, "mean_absolute_difference_as_percent_of_the_mean_size": 2.9, "mean_absolute_difference_in_changes_between_members_as_percent_of_their_mean_size": 7.7}, "RPBE against r2SCAN": {"on_each_member's_sign": {"agree": 6, "disagree": 0}, "on_each_pair's_order": {"agree": 15, "disagree": 0}, "mean_difference": -2.34, "mean_absolute_difference_as_percent_of_the_mean_size": 25.2, "mean_absolute_difference_in_changes_between_members_as_percent_of_their_mean_size": 39.6}, "HSE06 against r2SCAN": {"on_each_member's_sign": {"agree": 6, "disagree": 0}, "on_each_pair's_order": {"agree": 15, "disagree": 0}, "mean_difference": 0.17, "mean_absolute_difference_as_percent_of_the_mean_size": 5.5, "mean_absolute_difference_in_changes_between_members_as_percent_of_their_mean_size": 15.1}}}, {"quantity": "the strain at the peak, in per cent", "methods_and_checks": [{"for": ["tension along [0 0 0 1]", "tension along [1 0 -1 0]", "tension along [2 -1 -1 0]"], "about": "The ideal strength is the first peak of the true stress against the engineering strain, along a path that keeps the cell's periodicity and the symmetry that the load leaves. It is an upper bound for a crystal with no defects, and real ones usually fail far below it. Each functional followed its own path in VASP 6.6.1 (a patched build), but any value of HSE06's is an estimate from a single point. On the cases calculated so far, the main method missed its check against published measurements, most of them taken from abstracts or at second hand: the limit in tension should be at least the strength of the best whiskers, nanowires and sheets, and was 2.4 times that at the median of 31 axes. But it was over 10% below in 5, mostly fcc metals along [1 1 0], whose measurements are themselves doubtful. Over all, the order was right in 84% of the pairs whose measurements differ by over 30%."}, {"for": ["shear on (0 0 0 1) along [-1 2 -1 0]", "shear on (1 0 -1 1) along [-1 2 -1 0]", "shear on (1 1 -2 0) along [0 0 0 1]"], "about": "The ideal strength is the first peak of the true stress against the engineering strain, along a path that keeps the cell's periodicity and the symmetry that the load leaves. It is an upper bound for a crystal with no defects, and real ones usually fail far below it. Each functional followed its own path in VASP 6.6.1 (a patched build), but any value of HSE06's is an estimate from a single point. On the cases calculated so far, the main method missed its check against published measurements, most of them taken from abstracts or at second hand: a crystal's lowest limit in shear differed from the stress at an indenter's first pop-in by 38% (1.9 GPa) at the median of 22 crystals, and was the higher in 12, and the order was right in 83% of the pairs whose measurements differ by over 30%."}], "members": [{"member": "tension along [0 0 0 1]", "r2SCAN": 15.0, "PBEsol": 15.0, "RPBE": 11.2}, {"member": "tension along [1 0 -1 0]", "r2SCAN": 25.0, "PBEsol": 23.8, "RPBE": 25.0}, {"member": "tension along [2 -1 -1 0]", "note": "In r²SCAN the path becomes unstable at about 6.0% strain and 4.96 GPa, which is 31% of its highest stress, by a soft phonon at q = (0.5, 0, 0.5). Beyond that the crystal would leave this path. It may fail there, or turn into a less symmetric form that carries more, which wasn't followed.", "r2SCAN": 25.0, "PBEsol": 25.0, "RPBE": 30.0}, {"member": "shear on (0 0 0 1) along [-1 2 -1 0]", "note": "The peak is far out, so a distortion that the path forbids may well set in much earlier. In r²SCAN the structure changes abruptly, or the stress dips, just past 21.0% strain and 5.04 GPa, so its highest stress may be another form's. The functionals peak at very different strains, so they may not fail in the same way.", "r2SCAN": 45.5, "PBEsol": 17.5, "RPBE": 38.5}, {"member": "shear on (1 0 -1 1) along [-1 2 -1 0]", "r2SCAN": 28.0, "PBEsol": 28.0, "RPBE": 37.0}, {"member": "shear on (1 1 -2 0) along [0 0 0 1]", "r2SCAN": 35.0, "PBEsol": 35.0, "RPBE": 45.5}], "agreement": {"margin": 2.0, "all methods": {"on_each_member's_sign": {"agree": 6, "disagree": 0}, "on_each_pair's_order": {"agree": 10, "disagree": 4, "too_close_to_tell": 1}}, "PBEsol against r2SCAN": {"on_each_member's_sign": {"agree": 6, "disagree": 0}, "on_each_pair's_order": {"agree": 10, "disagree": 4, "too_close_to_tell": 1}, "mean_difference": -4.87, "mean_absolute_difference_as_percent_of_the_mean_size": 16.8, "mean_absolute_difference_in_changes_between_members_as_percent_of_their_mean_size": 77.4}, "RPBE against r2SCAN": {"on_each_member's_sign": {"agree": 6, "disagree": 0}, "on_each_pair's_order": {"agree": 12, "disagree": 1, "too_close_to_tell": 2}, "mean_difference": 2.28, "mean_absolute_difference_as_percent_of_the_mean_size": 20.3, "mean_absolute_difference_in_changes_between_members_as_percent_of_their_mean_size": 70.6}}}]}